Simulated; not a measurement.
{"material": "R-3m CdCN₂(01-12) on I4/mmm Sr₃Ti₂O₇(001)", "family": "junctions of semiconductors and insulators", "design": {"substrate": "Sr3Ti2O7", "film": "CdCN2", "fit": 1}, "method": "One abrupt interface between two stoichiometric slabs in vacuum, at 0 K, with the film strained to the substrate. Indices are on the axes of each space group's standard setting. Each crystal was relaxed beforehand in r²SCAN+rVV10 in VASP. The learned potential PET-MAD ranked its faces and endings, and with D3 chose the arrangement, and but for magnetic metals and some other magnets set the film's thinning and inner displacements and each slab's far face, which DFT holds as they are. r²SCAN+rVV10 in our DFT code (PAW, 480 eV, dipole correction) relaxed up to 6 Å on each side of the interface, and the same atoms of each slab alone, for up to three pairs of endings. The values are those of the pair with the highest work of separation less the cost of its two cuts, which is the potential's less what the bare slabs gain in DFT. Band edges are those of the unstrained bulk crystals in HSE06, plus any spin–orbit shift from r²SCAN in VASP, lined up by the atoms' potentials in each slab's middle, and followed to the interface along any field there.", "check_against_measurements": {"summary": "The valence offsets were compared with published measurements on 103 pairs, whatever face was measured, and the conduction offsets on 40, many of them derived from measured gaps. They were 0.91 and 0.93 eV off (root mean square). Half of the valence offsets were within 0.38 eV, but 19 missed by over 1 eV, and the worst by 3.9 eV. Sorted afterwards, those with a face that is said to be made neutral by a partly filled plane, or with a warning of a field, did no better than predicting no change, and those with a gap of over 6 eV were about 1.2 eV off. The work and the dipole are unchecked. About a fifth of the library was added after this comparison: most of its magnets, ordered alloys and semimetals, every crystal of over 24 atoms, and those with Pr, Nd or a noble gas.", "properties": {"valence offset": {"bar": "missed, with a mean error in a change of 0.92 eV, against a bar of 0.35 and 1.76 for predicting no change", "least_change_taken_as_resolved": "0.95 eV"}, "conduction offset": {"bar": "missed, with a mean error in a change of 0.70 eV, against a bar of 0.35 and 1.42 for predicting no change", "least_change_taken_as_resolved": "0.95 eV"}}}, "known_limit": "Our DFT code often warns that a k-mesh, which is shifted off Γ, lacks the crystal's symmetry. For 107 bulk crystals with that warning, the HSE06 gaps were within 0.1 eV of VASP's. Its effect on the slabs is untested.", "warnings": ["Nothing tests how far the two crystals would react in time, or whether this interface could be grown. Other faces, endings or oxygen contents can give very different values."], "substrate": {"formula": "Sr3Ti2O7", "space_group": "I4/mmm", "lattice_lengths_A": [3.896, 3.896, 20.329], "face": "(001)", "cells_in_the_ending": 1, "outer_planes_before_relaxing": "SrO, TiO₂ at 2.0 Å", "on_the_relaxed_bare_face": "each element's outermost atom lies at a depth of 0.0 Å for O, 0.2 Å for Sr and 1.9 Å for Ti", "hse06_gap_eV": 3.45, "r2scan_rvv10_gap_without_spin_orbit_coupling_eV": 2.35, "spin_orbit_coupling_included": true, "bare_ionisation_energy_eV": 4.77, "bare_electron_affinity_eV": 1.31}, "film": {"formula": "CdCN2", "space_group": "R-3m", "lattice_lengths_A": [3.533, 3.533, 14.586], "face": "(01-12)", "cells_in_the_ending": 1, "outer_planes_before_relaxing": "N, CdC at 0.5 Å, N at 1.0 Å, N at 2.8 Å", "on_the_relaxed_bare_face": "each element's outermost atom lies at a depth of 0.0 Å for N, 0.2 Å for C and 0.3 Å for Cd", "note": "The lattice lengths are the unstrained crystal's, and the bare levels the strained film's.", "hse06_gap_eV": 3.6, "r2scan_rvv10_gap_without_spin_orbit_coupling_eV": 2.73, "spin_orbit_coupling_included": true, "bare_ionisation_energy_eV": 5.51, "bare_electron_affinity_eV": 1.91}, "fit": "3 cells of CdCN₂(01-12) on 4 of Sr₃Ti₂O₇(001), with [01-1-1] along [1-10], in 60.7 Å² and 180 atoms; the film is strained by +4.5% and +4.0% in the plane and −4.5% along its normal", "values": {"valence_offset_eV": 0.57, "conduction_offset_eV": 0.72, "work_of_separation_J_per_m2": 0.7, "shortest_distance_across_A": 2.29, "interface_dipole_eV": 1.32, "alignment": "staggered (type II), with the lower conduction edge in Sr₃Ti₂O₇ and the higher valence edge in CdCN₂"}, "standard_errors": {}, "definitions": {"valence_offset_eV": "The film's valence edge less the substrate's.", "conduction_offset_eV": "The film's conduction edge less the substrate's.", "work_of_separation_J_per_m2": "The energy to part the interface into two relaxed slabs, with the film still strained.", "shortest_distance_across_A": "The shortest distance between an atom of the substrate and one of the film.", "interface_dipole_eV": "How far joining raises the film's levels against the substrate's, from where a common vacuum level puts them."}, "search": ["the learned potential PET-MAD, with D3's dispersion, relaxed 32 placings, and has a work of separation of 0.69 J/m² for this one", "Sr₃Ti₂O₇ ends, before relaxing and in one cell of its face, in SrO, TiO₂ at 2.0 Å", "CdCN₂ ends, before relaxing and in one cell of its face, in N, CdC at 0.5 Å, N at 1.0 Å, N at 2.8 Å"], "other_endings": [], "bonding": "shortest distance across 2.29 Å (Cd–O, the film's atom first); contacts within 1.17 times their covalent radii and 0.7 Å of both atoms' shortest: Cd–O 3.3 per nm² at 2.29–2.34 Å, N–Sr 3.3 per nm² at 2.71–3.08 Å, C–Sr 3.3 per nm² at 2.97–3.00 Å, Cd–Sr 1.6 per nm² at 3.12 Å", "structure": {"cell_A": [[3.896, 3.896, 0.0], [-7.792, 7.792, 0.0], [0.0, 0.0, 50.4]], "symbols": "O Sr Ti O O Sr O O O Ti Sr O O Sr Ti O O Sr O O O Ti Sr O O Sr Ti O O Sr O O O Ti Sr O O Sr Ti O O Sr O O O Ti Sr O O Sr Ti O O Sr O O O Ti Sr O O Sr Ti O O Sr O O O Ti Sr O O Sr Ti O O Sr O O O Ti Sr O O Sr Ti O O Sr O O O Ti Sr O N Cd C N N Cd C N N Cd C N N Cd C N N Cd C N N Cd C N N Cd C N N Cd C N N Cd C N N Cd C N N Cd C N N Cd C N N Cd C N N Cd C N N Cd C N N Cd C N N Cd C N N Cd C N N Cd C N N Cd C N N Cd C N", "substrate_atoms": 96, "positions_from_the_learned_potential_A": [[-0.0, 7.79, 6.79], [-1.94, 5.85, 6.99], [-3.89, 3.9, 8.7], [-0.0, 5.84, 8.74], [-1.95, 7.79, 8.74], [-1.94, 5.85, 10.72], [-0.0, 7.79, 10.71], [-3.9, 5.84, 12.65], [-1.95, 3.9, 12.65], [-3.9, 3.9, 12.68], [-1.95, 5.84, 14.45], [-3.9, 3.9, 14.64], [-1.95, 5.84, 16.92], [-3.9, 3.9, 17.11], [-1.95, 5.84, 18.88], [-1.95, 7.79, 18.91], [-0.0, 5.84, 18.91], [-0.02, 7.8, 20.86], [-1.94, 5.91, 20.86], [-1.92, 3.9, 22.65], [-3.88, 5.81, 22.8], [-1.97, 5.82, 22.85], [-0.01, 7.77, 24.65], [-1.94, 5.58, 24.82], [-3.9, 7.79, 6.79], [-5.84, 5.85, 6.99], [-3.89, 7.79, 8.7], [-3.9, 5.84, 8.74], [-5.85, 7.79, 8.74], [-5.84, 5.85, 10.72], [-3.9, 7.79, 10.71], [-3.9, 9.74, 12.65], [-1.95, 7.79, 12.65], [-3.9, 7.79, 12.68], [-1.95, 9.74, 14.45], [-3.9, 7.79, 14.64], [-1.95, 9.74, 16.92], [-3.9, 7.79, 17.11], [-1.95, 9.74, 18.88], [-5.84, 7.79, 18.91], [-3.9, 5.84, 18.91], [-3.88, 7.79, 20.87], [-1.98, 9.72, 20.86], [-1.98, 7.78, 22.95], [-3.91, 9.78, 22.96], [-5.84, 5.87, 22.93], [-3.9, 7.85, 24.61], [-5.7, 5.94, 24.74], [3.89, 3.89, 6.79], [-5.84, 9.74, 6.99], [-7.79, 7.79, 8.7], [-3.9, 9.74, 8.74], [1.95, 3.89, 8.74], [-5.84, 9.74, 10.72], [3.89, 3.89, 10.71], [0.0, 1.95, 12.65], [-5.84, 7.79, 12.65], [0.0, 0.0, 12.68], [-5.84, 9.74, 14.45], [0.0, 0.0, 14.64], [1.95, 1.95, 16.92], [0.0, 0.0, 17.11], [-5.84, 9.74, 18.88], [1.95, 3.9, 18.91], [-3.9, 9.74, 18.91], [-3.9, 11.67, 20.86], [-5.77, 9.74, 20.87], [-5.81, 7.82, 22.82], [0.01, 1.91, 22.67], [1.9, 1.96, 22.82], [3.85, 3.94, 24.64], [1.69, 1.98, 24.85], [-0.0, 3.89, 6.79], [-1.94, 1.95, 6.99], [0.01, 3.9, 8.7], [-0.0, 1.95, 8.74], [-1.95, 3.89, 8.74], [-1.94, 1.95, 10.72], [-0.0, 3.89, 10.71], [0.0, 5.84, 12.65], [1.95, 3.9, 12.65], [0.0, 3.9, 12.68], [1.95, 5.84, 14.45], [0.0, 3.9, 14.64], [1.95, 5.84, 16.92], [0.0, 3.9, 17.11], [1.95, 5.84, 18.88], [-1.95, 3.9, 18.91], [-0.0, 1.95, 18.91], [-0.01, 3.91, 20.83], [1.92, 5.8, 20.79], [1.93, 3.89, 22.81], [-0.01, 5.88, 22.82], [-1.96, 1.97, 22.81], [-0.02, 3.89, 24.53], [-1.83, 2.05, 24.62], [-1.86, 7.31, 43.61], [0.48, 7.05, 43.32], [-2.71, 6.46, 43.4], [-3.58, 5.59, 43.16], [-2.17, 9.61, 41.0], [-3.65, 5.52, 40.77], [-0.41, 6.17, 40.69], [-1.25, 5.32, 40.37], [-3.84, 5.38, 38.47], [-1.37, 5.17, 38.05], [-0.72, 8.41, 38.05], [-1.5, 7.55, 37.64], [-4.26, 7.55, 35.77], [-1.79, 7.34, 35.36], [-2.44, 4.09, 35.36], [-3.22, 3.23, 34.94], [-2.09, 7.13, 33.08], [0.38, 6.92, 32.66], [-2.87, 6.27, 32.66], [-3.65, 5.4, 32.25], [-2.29, 9.42, 30.33], [-3.78, 5.21, 30.01], [-0.6, 5.91, 29.94], [-1.43, 5.09, 29.55], [-3.95, 5.22, 27.59], [-1.55, 5.09, 27.2], [-0.97, 8.31, 27.37], [-1.83, 7.49, 27.11], [-4.46, 9.91, 43.61], [-2.12, 9.65, 43.32], [-5.31, 9.06, 43.4], [-6.18, 8.19, 43.16], [3.02, 4.41, 41.0], [-6.25, 8.12, 40.77], [-3.01, 8.76, 40.69], [-3.85, 7.92, 40.37], [-6.43, 7.98, 38.47], [-3.97, 7.77, 38.05], [-3.32, 11.01, 38.05], [-4.1, 10.15, 37.64], [0.93, 2.36, 35.77], [-4.39, 9.94, 35.36], [-5.04, 6.69, 35.36], [-5.82, 5.83, 34.94], [-4.68, 9.73, 33.08], [-2.22, 9.52, 32.66], [-5.47, 8.86, 32.66], [-6.24, 8.0, 32.25], [2.83, 4.14, 30.3], [-6.47, 7.92, 29.99], [-3.14, 8.56, 30.13], [-4.0, 7.69, 29.95], [-6.41, 7.74, 27.57], [-4.08, 7.54, 27.74], [-3.29, 10.69, 27.34], [-4.09, 9.81, 27.08], [0.74, 4.71, 43.61], [3.07, 4.46, 43.32], [-0.12, 3.86, 43.4], [-0.99, 2.99, 43.16], [0.43, 7.01, 41.0], [-1.06, 2.92, 40.77], [2.19, 3.57, 40.69], [1.35, 2.72, 40.37], [-1.24, 2.78, 38.47], [1.23, 2.57, 38.05], [1.88, 5.82, 38.05], [1.1, 4.95, 37.64], [-1.66, 4.96, 35.77], [0.81, 4.75, 35.36], [0.15, 1.5, 35.36], [-0.62, 0.63, 34.94], [0.51, 4.53, 33.08], [2.98, 4.32, 32.66], [-0.27, 3.67, 32.66], [-1.05, 2.81, 32.25], [0.24, 6.74, 30.32], [-1.21, 2.69, 29.87], [2.02, 3.31, 29.9], [1.2, 2.47, 29.49], [-1.52, 2.54, 27.54], [1.36, 2.36, 27.15], [1.57, 5.55, 27.25], [0.76, 4.65, 26.97]], "relaxed_positions_A": [[-0.0, 7.79, 6.79], [-1.94, 5.85, 6.99], [-3.89, 3.9, 8.7], [-0.0, 5.84, 8.74], [-1.95, 7.79, 8.74], [-1.94, 5.85, 10.72], [-0.0, 7.79, 10.71], [-3.9, 5.84, 12.65], [-1.95, 3.9, 12.65], [-3.9, 3.9, 12.68], [-1.95, 5.84, 14.45], [-3.9, 3.9, 14.64], [-1.95, 5.84, 16.92], [-3.9, 3.9, 17.11], [-1.95, 5.84, 18.88], [-1.95, 7.79, 18.91], [0.0, 5.84, 18.91], [-0.02, 7.79, 20.86], [-1.94, 5.91, 20.87], [-1.93, 3.9, 22.67], [-3.87, 5.82, 22.82], [-1.96, 5.81, 22.83], [-0.0, 7.77, 24.66], [-1.93, 5.57, 24.87], [-3.9, 7.79, 6.79], [-5.84, 5.85, 6.99], [-3.89, 7.79, 8.7], [-3.9, 5.84, 8.74], [-5.85, 7.79, 8.74], [-5.84, 5.85, 10.72], [-3.9, 7.79, 10.71], [-3.9, 9.74, 12.65], [-1.95, 7.79, 12.65], [-3.9, 7.79, 12.68], [-1.95, 9.74, 14.45], [-3.9, 7.79, 14.64], [-1.95, 9.74, 16.92], [-3.9, 7.79, 17.11], [-1.95, 9.74, 18.88], [-5.84, 7.79, 18.91], [-3.9, 5.84, 18.91], [-3.89, 7.79, 20.86], [-1.97, 9.72, 20.87], [-1.98, 7.77, 22.95], [-3.91, 9.77, 22.95], [-5.84, 5.86, 22.93], [-3.9, 7.83, 24.6], [-5.72, 5.94, 24.75], [3.89, 3.89, 6.79], [-5.84, 9.74, 6.99], [-7.79, 7.79, 8.7], [-3.9, 9.74, 8.74], [1.95, 3.89, 8.74], [-5.84, 9.74, 10.72], [3.89, 3.89, 10.71], [0.0, 1.95, 12.65], [-5.84, 7.79, 12.65], [0.0, 0.0, 12.68], [-5.84, 9.74, 14.45], [0.0, 0.0, 14.64], [1.95, 1.95, 16.92], [0.0, 0.0, 17.11], [-5.84, 9.74, 18.88], [1.95, 3.9, 18.91], [-3.9, 9.74, 18.91], [-3.9, 11.67, 20.85], [-5.78, 9.74, 20.88], [-5.81, 7.82, 22.83], [0.01, 1.91, 22.68], [1.91, 1.96, 22.8], [3.86, 3.93, 24.64], [1.69, 1.98, 24.89], [-0.0, 3.89, 6.79], [-1.94, 1.95, 6.99], [0.01, 3.9, 8.7], [-0.0, 1.95, 8.74], [-1.95, 3.89, 8.74], [-1.94, 1.95, 10.72], [-0.0, 3.89, 10.71], [0.0, 5.84, 12.65], [1.95, 3.9, 12.65], [0.0, 3.9, 12.68], [1.95, 5.84, 14.45], [0.0, 3.9, 14.64], [1.95, 5.84, 16.92], [0.0, 3.9, 17.11], [1.95, 5.84, 18.88], [-1.95, 3.9, 18.91], [0.0, 1.95, 18.91], [-0.01, 3.91, 20.82], [1.92, 5.81, 20.8], [1.93, 3.88, 22.81], [-0.01, 5.88, 22.82], [-1.96, 1.96, 22.82], [-0.01, 3.88, 24.52], [-1.84, 2.04, 24.63], [-1.86, 7.32, 43.57], [0.48, 7.06, 43.29], [-2.71, 6.47, 43.37], [-3.58, 5.6, 43.13], [-2.17, 9.62, 40.96], [-3.65, 5.53, 40.74], [-0.41, 6.18, 40.66], [-1.25, 5.33, 40.34], [-3.83, 5.39, 38.43], [-1.37, 5.18, 38.02], [-0.72, 8.42, 38.02], [-1.5, 7.56, 37.61], [-4.26, 7.56, 35.74], [-1.79, 7.35, 35.32], [-2.44, 4.1, 35.33], [-3.22, 3.24, 34.91], [-2.09, 7.14, 33.04], [0.38, 6.93, 32.63], [-2.87, 6.28, 32.63], [-3.64, 5.41, 32.22], [-2.29, 9.42, 30.32], [-3.76, 5.23, 29.97], [-0.59, 5.93, 29.92], [-1.41, 5.11, 29.52], [-3.96, 5.25, 27.63], [-1.56, 5.12, 27.14], [-0.99, 8.35, 27.4], [-1.84, 7.52, 27.13], [-4.46, 9.92, 43.57], [-2.12, 9.66, 43.29], [-5.31, 9.07, 43.37], [-6.18, 8.2, 43.13], [3.03, 4.42, 40.96], [-6.25, 8.13, 40.74], [-3.01, 8.77, 40.66], [-3.84, 7.93, 40.34], [-6.43, 7.99, 38.43], [-3.96, 7.78, 38.02], [-3.32, 11.02, 38.02], [-4.09, 10.16, 37.61], [0.94, 2.37, 35.74], [-4.39, 9.95, 35.32], [-5.04, 6.7, 35.33], [-5.82, 5.84, 34.91], [-4.68, 9.74, 33.04], [-2.21, 9.53, 32.63], [-5.46, 8.87, 32.63], [-6.24, 8.01, 32.22], [2.84, 4.16, 30.3], [-6.46, 7.94, 29.97], [-3.14, 8.56, 30.11], [-4.0, 7.7, 29.92], [-6.41, 7.74, 27.62], [-4.09, 7.56, 27.7], [-3.29, 10.69, 27.38], [-4.09, 9.83, 27.11], [0.74, 4.72, 43.57], [3.08, 4.46, 43.29], [-0.11, 3.87, 43.37], [-0.98, 3.0, 43.13], [0.43, 7.02, 40.96], [-1.05, 2.93, 40.74], [2.19, 3.58, 40.66], [1.35, 2.73, 40.34], [-1.24, 2.79, 38.43], [1.23, 2.58, 38.02], [1.88, 5.83, 38.02], [1.1, 4.96, 37.61], [-1.66, 4.97, 35.74], [0.81, 4.75, 35.32], [0.16, 1.51, 35.33], [-0.62, 0.64, 34.91], [0.51, 4.54, 33.04], [2.98, 4.33, 32.63], [-0.27, 3.68, 32.63], [-1.05, 2.82, 32.22], [0.24, 6.75, 30.31], [-1.2, 2.71, 29.84], [2.03, 3.32, 29.89], [1.21, 2.5, 29.48], [-1.48, 2.56, 27.55], [1.33, 2.36, 27.12], [1.6, 5.57, 27.26], [0.79, 4.69, 26.99]], "largest_force_eV_per_A": 0.212}, "run_times": ["structure search with the learned potential PET-MAD and D3 (180 atoms): 511 s on 16 vCPUs (Intel Xeon).", "r²SCAN+rVV10 potentials and edges of a bulk crystal in our DFT code, 2 runs (4 to 12 atoms): 4 to 9 s each on 16 vCPUs (AMD EPYC).", "HSE06 band edges of a bulk crystal in our DFT code, 2 runs (4 to 12 atoms): 6 to 14 s each on 16 vCPUs (AMD EPYC).", "r²SCAN+rVV10 relaxation of a slab in our DFT code, 3 runs (84 to 180 atoms): 55 to 887 s each on 16 vCPUs (AMD EPYC).", "r²SCAN+rVV10 single point of a slab in our DFT code, 3 runs (84 to 180 atoms): 24 to 131 s each on 16 vCPUs (AMD EPYC)."]}